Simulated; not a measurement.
{"formula": "Sr4RhTaO8", "space_group": "Cmmm", "property": "lattice thermal conductivity", "of": {"temperature_K": 300}, "method": {"name": "the phonons' Boltzmann equation with three-phonon, four-phonon and isotope scattering, and wave-like tunnelling between branches, on forces from r²SCAN", "program": "The DFT code, phono3py 4.13 and FourPhonon 1.3, with our own scripts for the force constants", "known_error": "In our test of r²SCAN near 300 K on 44 crystals that are bonded in three dimensions, it lay typically 13% above single crystals' measured values and 50% above polycrystals', and one in ten was off by a factor of 2."}, "notes": ["The crystal is taken as perfectly ordered, and any mixing of its elements on one kind of site, as in a solid solution, would usually lower the conductivity, and greatly if their masses differ widely.", "The conductivity is a mean over directions, for the perfect lattice as it is at 0 K, whether or not that survives to this temperature.", "The force constants were fitted to the forces in 100 randomly displaced supercells, with Born charges found by perturbation theory with r²SCAN.", "The strongest bonds set the cubic forces' share, which says little of a loosely held atom.", "The carriers' medians are weighted by the heat that each mode carries, and that of the free path needn't be the product of the other two. These medians follow whichever modes still carry the heat, so more scattering can raise them.", "Branches are counted from the lowest at each wavevector.", "The phonons' mesh has 486 wavevectors, and a listed mode's share of the heat is that of all its equivalent wavevectors together. The modes nearest Γ also stand for the longer waves that the mesh misses, so their shares, and those of the lowest frequencies, depend on the mesh. The four-phonon rates are sampled at random, so the lifetime and share of a mode that is scattered mostly that way can be far off.", "Tunnelling between branches is in the conductivity, and is left out of the shares of the heat and of the medians.", "An element's sites are numbered in the order in which the structure lists them.", "Wavevectors q are in the reciprocal axes of the conventional cell. After ≡ comes the shortest equivalent one.", "The values leave out spin–orbit coupling.", "The remaining notes are on the crystal's structure and ground state.", "In our tests on compounds of Rh, Ir, Pd, Pt or Au with oxygen or a halogen, the gap in r²SCAN was typically 30 to 50% narrower than HSE06's, which may itself be too wide."], "values": {"conductivity_W_per_m_K": 3.0, "conductivity_by_axis_W_per_m_K": {"a": 3.4, "b": 2.5, "c": 3.3}, "isotopically_pure_conductivity_W_per_m_K": 3.0, "conductivity_in_100_nm_grains_W_per_m_K": 2.5, "conductivity_by_axis_within_one_100_nm_grain_W_per_m_K": {"a": 2.7, "b": 2.1, "c": 2.7}, "frequency_below_which_heat_is_carried_in_100_nm_grains_cm-1": {"50%": 115, "90%": 526}, "percent_of_heat_by_the_lowest_three_branches_in_100_nm_grains": 41, "lattice_thermal_diffusivity_mm2_per_s": 1.3, "isochoric_heat_capacity_MJ_per_m3_K": 2.41, "heat_carriers": {"median_free_path_nm": 8.0, "median_speed_km_per_s": 3.0, "median_lifetime_ps": 2.5, "percent_of_heat_capacity_that_carries_half_the_heat": 1.5}, "frequency_below_which_heat_is_carried_cm-1": {"50%": 71, "90%": 417}, "percent_of_heat_by_frequency_cm-1": {"0 to 100": 56, "100 to 200": 22, "200 to 300": 5, "300 to 400": 6, "400 to 500": 1, "500 to 600": 4, "600 to 700": 1, "over 700": 4}, "percent_of_heat_by_branch": {"1": 18, "2": 25, "3": 9, "4": 2, "5": 2, "6": 2, "7 to 42": 43}, "modes_that_carry_the_most_heat": [{"branch": 2, "at": "q = (1/9, 0, 0)", "equivalent_wavevectors": 2, "frequency_cm-1": 28, "speed_km_per_s": 4.0, "lifetime_ps": 50, "percent_of_heat": 4.4}, {"branch": 2, "at": "q = (0, 0, 1/9)", "equivalent_wavevectors": 2, "frequency_cm-1": 28, "speed_km_per_s": 4.0, "lifetime_ps": 48, "percent_of_heat": 4.2}, {"branch": 1, "at": "q = (1/9, 0, 0)", "equivalent_wavevectors": 2, "frequency_cm-1": 21, "speed_km_per_s": 3.1, "lifetime_ps": 57, "percent_of_heat": 3.0}, {"branch": 2, "at": "q = (0, 1/3, 1/9)", "equivalent_wavevectors": 4, "frequency_cm-1": 38, "speed_km_per_s": 3.5, "lifetime_ps": 17, "percent_of_heat": 2.5}, {"branch": 1, "at": "q = (0, 1/3, 0)", "equivalent_wavevectors": 2, "frequency_cm-1": 26, "speed_km_per_s": 2.9, "lifetime_ps": 35, "percent_of_heat": 2.3}, {"branch": 3, "at": "q = (0, 1/3, 0)", "equivalent_wavevectors": 2, "frequency_cm-1": 55, "speed_km_per_s": 6.0, "lifetime_ps": 7.5, "percent_of_heat": 2.1}, {"branch": 3, "at": "q = (0, 0, 1/9)", "equivalent_wavevectors": 2, "frequency_cm-1": 40, "speed_km_per_s": 5.8, "lifetime_ps": 11, "percent_of_heat": 2.0}, {"branch": 2, "at": "q = (1/9, 0, 1/9)", "equivalent_wavevectors": 4, "frequency_cm-1": 29, "speed_km_per_s": 3.1, "lifetime_ps": 20, "percent_of_heat": 1.9}], "heat_capacity_weighted_anharmonic_linewidth_percent_of_frequency": 3.7, "cubic_forces_at_classical_thermal_displacements_percent_of_harmonic": 14, "four_phonon_percent_of_heat_carrying_phonons_scattering": 20, "tunnelling_percent_of_conductivity": 15}, "structure": {"cell": {"a": 5.574, "b": 12.697, "c": 5.568}, "sites": [["Sr", "4i", 0, 0.3524, 0], ["Sr", "4j", 0, 0.1453, 0.5], ["Rh", "2a", 0, 0, 0], ["Ta", "2c", 0.5, 0, 0.5], ["O", "4i", 0, 0.1642, 0], ["O", "4j", 0, 0.34, 0.5], ["O", "8o", 0.2529, 0, 0.2539]], "relaxed_in": "r²SCAN", "starting_structure": "a guess, made by putting other elements into another crystal's structure, and relaxing or resizing it with learned potentials"}, "ground_state": {"method": "r²SCAN", "program": "dft", "energy_above_hull_meV_per_atom": 0, "magnetic_order": "none"}, "notes_on_the_results": {"notes": ["The conductivity would be 34% higher without four-phonon scattering, and 1% lower in the relaxation-time approximation.", "Our own correction for the longest sound waves, which phono3py's mesh samples poorly, gives 11% of the conductivity.", "The grains' walls are taken to scatter every phonon. The conductivity in grains includes 0.47 W/(m K) of tunnelling, which was calculated again with the walls' scattering added to the modes' widths. The values by axis within one grain include tunnelling.", "Tunnelling isn't calculated again for the mean values without four-phonon scattering and with one isotope of each element, but is held at 0.47 W/(m K).", "By the fitted force constants, the lowest optical mode at Γ is 57 cm⁻¹, moving the atoms mostly along c, with 54% of its kinetic energy on O (22% on O1 and 17% on O3) and 46% on Sr (41% on Sr2); and the lowest mode of the waves that double the cell, at the zone-boundary point q = (1, 0, 0) ≡ (0, 1, 0), is 56 cm⁻¹, moving the atoms mostly along a, with 53% of its kinetic energy on Sr (52% on Sr1) and 47% on O (16% on O1 and 16% on O2). A mode can be low because its atoms are heavy, so these shares needn't show which atom is held most loosely.", "A separate calculation of its harmonic spectrum, by frozen waves, found no imaginary mode at its own wavevectors."]}, "run_times": {"this_property": ["Drawing of randomly displaced supercells: 2 s on 4 vCPUs (AMD EPYC).", "r²SCAN single point, 102 runs: from 8 s (42 atoms, 12 k-points) to 29 s (70 atoms, 18 k-points) on 16 vCPUs (AMD EPYC), summing to 25 min.", "r²SCAN single point, 2 runs (42 atoms, 9 k-points): 22 s each on 4 vCPUs (AMD EPYC).", "r²SCAN DFPT permittivity and Born charges with their ground state (14 atoms, 96 k-points, further k-points of its own for the field's response): 24 s on 16 vCPUs (AMD EPYC).", "phono3py and FourPhonon, phonon Boltzmann transport with three-phonon scattering and randomly sampled four-phonon processes, after a fit of force constants to given forces (14 atoms, 486 three-phonon q-points): 3.4 min on 16 vCPUs (AMD EPYC).", "Together these used 7.7 vCPU-hours."]}}